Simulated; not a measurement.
{"material": "Fm-3m GeTe(100) on P6₃/m Si₃N₄(10-10)", "family": "junctions of semiconductors and insulators", "design": {"substrate": "Si3N4", "film": "GeTe Fm-3m", "fit": 1}, "method": "One abrupt interface between two stoichiometric slabs in vacuum, at 0 K, with the film strained to the substrate. Indices are on the axes of each space group's standard setting. Each crystal was relaxed beforehand in r²SCAN+rVV10 in VASP. The learned potential PET-MAD ranked its faces and endings, and with D3 chose the arrangement, and but for magnetic metals and some other magnets set the film's thinning and inner displacements and each slab's far face, which DFT holds as they are. r²SCAN+rVV10 in our DFT code (PAW, 480 eV, dipole correction) relaxed up to 6 Å on each side of the interface, and the same atoms of each slab alone, for up to three pairs of endings. The values are those of the pair with the highest work of separation less the cost of its two cuts, which is the potential's less what the bare slabs gain in DFT. Band edges are those of the unstrained bulk crystals in HSE06, plus any spin–orbit shift from r²SCAN in VASP, lined up by the atoms' potentials in each slab's middle, and followed to the interface along any field there.", "check_against_measurements": {"summary": "The valence offsets were compared with published measurements on 103 pairs, whatever face was measured, and the conduction offsets on 40, many of them derived from measured gaps. They were 0.91 and 0.93 eV off (root mean square). Half of the valence offsets were within 0.38 eV, but 19 missed by over 1 eV, and the worst by 3.9 eV. Sorted afterwards, those with a face that is said to be made neutral by a partly filled plane, or with a warning of a field, did no better than predicting no change, and those with a gap of over 6 eV were about 1.2 eV off. The work and the dipole are unchecked. About a fifth of the library was added after this comparison: most of its magnets, ordered alloys and semimetals, every crystal of over 24 atoms, and those with Pr, Nd or a noble gas.", "properties": {"valence offset": {"bar": "missed, with a mean error in a change of 0.92 eV, against a bar of 0.35 and 1.76 for predicting no change", "least_change_taken_as_resolved": "0.95 eV"}, "conduction offset": {"bar": "missed, with a mean error in a change of 0.70 eV, against a bar of 0.35 and 1.42 for predicting no change", "least_change_taken_as_resolved": "0.95 eV"}}}, "known_limit": "Our DFT code often warns that a k-mesh, which is shifted off Γ, lacks the crystal's symmetry. For 107 bulk crystals with that warning, the HSE06 gaps were within 0.1 eV of VASP's. Its effect on the slabs is untested.", "warnings": ["Spin–orbit coupling may close or invert GeTe's gap, which these edges don't allow for, so they may be out by a few tenths of an eV.", "Nothing tests how far the two crystals would react in time, or whether this interface could be grown. Other faces, endings or oxygen contents can give very different values."], "caution": "Some of these results are doubtful; see the notes after them.", "substrate": {"formula": "Si3N4", "space_group": "P6_3/m", "lattice_lengths_A": [7.597, 7.597, 2.903], "face": "(10-10)", "cells_in_the_ending": 1, "outer_planes_before_relaxing": "Si, N₃ at 0.6 Å, Si at 1.1 Å, Si at 1.5 Å", "on_the_relaxed_bare_face": "each element's outermost atom lies at a depth of 0.0 Å for N and 0.1 Å for Si", "hse06_gap_eV": 5.79, "r2scan_rvv10_gap_without_spin_orbit_coupling_eV": 4.97, "spin_orbit_coupling_included": false, "bare_ionisation_energy_eV": 7.53, "bare_electron_affinity_eV": 1.74}, "film": {"formula": "GeTe", "space_group": "Fm-3m", "lattice_lengths_A": [5.945, 5.945, 5.945], "face": "(100)", "cells_in_the_ending": 1, "outer_planes_before_relaxing": "GeTe, GeTe at 3.0 Å", "on_the_relaxed_bare_face": "each element's outermost atom lies at a depth of 0.0 Å for Te and 0.2 Å for Ge", "note": "The lattice lengths are the unstrained crystal's, and the bare levels the strained film's.", "hse06_gap_eV": 0.28, "r2scan_rvv10_gap_without_spin_orbit_coupling_eV": 0.12, "spin_orbit_coupling_included": true, "bare_ionisation_energy_eV": 4.33, "bare_electron_affinity_eV": 4.05}, "fit": "5 cells of GeTe(100) on 4 of Si₃N₄(10-10), with [001] along [0001], in 88.2 Å² and 248 atoms; the film is strained by +2.2% and −2.3% in the plane and +0.2% along its normal", "values": {"valence_offset_eV": 1.82, "conduction_offset_eV": -3.69, "work_of_separation_J_per_m2": 1.56, "shortest_distance_across_A": 1.99, "interface_dipole_eV": -1.39, "alignment": "straddling (type I), with the lower conduction edge in GeTe and the higher valence edge in GeTe"}, "standard_errors": {}, "definitions": {"valence_offset_eV": "The film's valence edge less the substrate's.", "conduction_offset_eV": "The film's conduction edge less the substrate's.", "work_of_separation_J_per_m2": "The energy to part the interface into two relaxed slabs, with the film still strained.", "shortest_distance_across_A": "The shortest distance between an atom of the substrate and one of the film.", "interface_dipole_eV": "How far joining raises the film's levels against the substrate's, from where a common vacuum level puts them."}, "search": ["the learned potential PET-MAD, with D3's dispersion, relaxed 32 placings, and has a work of separation of 1.60 J/m² for this one", "Si₃N₄ ends, before relaxing and in one cell of its face, in Si, N₃ at 0.6 Å, Si at 1.1 Å, Si at 1.5 Å", "GeTe ends, before relaxing and in one cell of its face, in GeTe, GeTe at 3.0 Å"], "other_endings": [], "bonding": "shortest distance across 1.99 Å (Ge–N, the film's atom first); contacts within 1.17 times their covalent radii and 0.7 Å of both atoms' shortest: Ge–N 4.5 per nm² at 1.99–2.00 Å, Ge–Si 2.3 per nm² at 2.43–2.56 Å, Te–Si 2.3 per nm² at 2.55–2.62 Å", "structure": {"cell_A": [[-5.805, 0.0, 0.0], [-2.903, -15.194, 0.0], [0.0, 0.0, 56.0]], "symbols": "Si N N N Si Si N N Si Si N N N Si Si N N N Si Si N N Si Si N N N Si Si N N N Si Si N N Si Si N N N Si Si N N N Si Si N N Si Si N N N Si Si N N N Si Si N N Si Si N N N Si Si N N N Si Si N N Si Si N N N Si Si N N N Si Si N N Si Si N N N Si Si N N N Si Si N N Si Si N N N Si Si N N N Si Si N N Si Si N N N Si Si N N N Si Si N N Si Si N N N Si Si N N N Si Si N N Si Si N N N Si Si N N N Si Si N N Si Si N N N Si Ge Te Ge Te Ge Te Ge Te Ge Te Ge Te Ge Te Ge Te Ge Te Ge Te Ge Te Ge Te Ge Te Ge Te Ge Te Ge Te Ge Te Ge Te Ge Te Ge Te Ge Te Ge Te Ge Te Ge Te Ge Te Ge Te Ge Te Ge Te Ge Te Ge Te Ge Te Ge Te Ge Te Ge Te Ge Te Ge Te Ge Te Ge Te Ge Te Ge Te", "substrate_atoms": 168, "positions_from_the_learned_potential_A": [[-5.08, -0.23, 7.45], [-3.63, -3.8, 7.27], [-3.63, -1.03, 7.39], [-5.08, -6.21, 7.57], [-3.63, -5.27, 7.98], [-3.63, -2.59, 8.35], [-5.08, -2.32, 9.3], [-3.63, -5.25, 9.73], [-5.08, -5.19, 10.68], [-5.08, -2.2, 11.04], [-3.63, -1.36, 11.48], [-5.08, -6.58, 11.7], [-5.08, -3.79, 11.7], [-3.63, -7.38, 12.19], [-5.08, -4.01, 13.42], [-3.63, -0.0, 13.9], [-3.63, -4.82, 13.92], [-5.08, -2.43, 14.12], [-3.63, -1.59, 14.57], [-3.63, -6.22, 14.95], [-5.08, -6.19, 15.89], [-3.63, -1.41, 16.3], [-5.08, -1.38, 17.25], [-5.08, -6.0, 17.62], [-3.63, -5.17, 18.07], [-5.08, -2.78, 18.27], [-5.08, -7.6, 18.29], [-3.63, -3.58, 18.77], [-5.08, -0.22, 20.0], [-3.63, -3.8, 20.5], [-3.63, -1.02, 20.52], [-5.08, -6.23, 20.7], [-3.63, -5.41, 21.16], [-3.63, -2.42, 21.55], [-5.09, -2.39, 22.5], [-3.63, -5.34, 22.9], [-5.08, -5.24, 23.86], [-5.07, -2.34, 24.25], [-3.63, -1.49, 24.7], [-5.08, -6.69, 24.89], [-5.01, -3.9, 24.9], [-3.62, -7.5, 25.36], [-2.18, -0.23, 7.45], [-6.53, -3.8, 7.27], [-0.73, -1.03, 7.39], [-2.18, -6.21, 7.57], [-6.53, -5.27, 7.98], [-0.73, -2.59, 8.35], [-2.18, -2.32, 9.3], [-6.53, -5.25, 9.73], [-2.18, -5.19, 10.68], [-2.18, -2.2, 11.04], [-0.73, -1.36, 11.48], [-2.18, -6.58, 11.7], [-2.18, -3.79, 11.7], [-6.53, -7.38, 12.19], [-2.18, -4.01, 13.42], [-0.73, -0.0, 13.9], [-6.53, -4.82, 13.92], [-2.18, -2.43, 14.12], [-0.73, -1.59, 14.57], [-6.53, -6.22, 14.95], [-2.18, -6.19, 15.89], [-0.73, -1.41, 16.3], [-2.18, -1.38, 17.25], [-2.18, -6.0, 17.62], [-6.53, -5.17, 18.07], [-2.18, -2.78, 18.27], [-2.18, -7.6, 18.29], [-0.73, -3.58, 18.77], [-2.18, -0.22, 20.0], [-6.53, -3.8, 20.49], [-0.73, -1.02, 20.51], [-2.17, -6.23, 20.7], [-6.53, -5.4, 21.16], [-0.72, -2.42, 21.54], [-2.17, -2.39, 22.5], [-6.53, -5.27, 22.91], [-2.18, -5.24, 23.85], [-2.18, -2.34, 24.25], [-0.73, -1.51, 24.77], [-2.17, -6.69, 24.88], [-2.24, -3.9, 24.89], [-6.53, -7.51, 25.33], [-5.08, -7.83, 7.45], [-3.63, -11.4, 7.27], [-3.63, -8.63, 7.39], [-5.08, -13.8, 7.57], [-3.63, -12.86, 7.98], [-3.63, -10.19, 8.35], [-5.08, -9.92, 9.3], [-3.63, -12.85, 9.73], [-5.08, -12.78, 10.68], [-5.08, -9.79, 11.04], [-3.63, -8.96, 11.48], [-5.08, -14.18, 11.7], [-5.08, -11.39, 11.7], [-3.63, -14.98, 12.19], [-5.08, -11.61, 13.42], [-3.63, -7.6, 13.9], [-3.63, -12.42, 13.92], [-5.08, -10.03, 14.12], [-3.63, -9.19, 14.57], [-3.63, -13.82, 14.95], [-5.08, -13.79, 15.89], [-3.63, -9.0, 16.3], [-5.08, -8.97, 17.25], [-5.08, -13.6, 17.62], [-3.63, -12.77, 18.07], [-5.08, -10.37, 18.27], [-5.08, -15.19, 18.29], [-3.63, -11.18, 18.77], [-5.08, -7.81, 20.0], [-3.63, -11.38, 20.47], [-3.63, -8.61, 20.5], [-5.08, -13.82, 20.67], [-3.63, -12.98, 21.1], [-3.63, -10.02, 21.52], [-5.08, -9.97, 22.46], [-3.63, -12.77, 22.8], [-5.07, -12.76, 23.74], [-5.08, -9.93, 24.2], [-3.63, -9.1, 24.7], [-5.08, -14.32, 24.52], [-5.02, -11.49, 24.86], [-3.63, -15.02, 25.09], [-2.18, -7.83, 7.45], [-6.53, -11.4, 7.27], [-6.53, -8.63, 7.39], [-7.98, -13.8, 7.57], [-6.53, -12.86, 7.98], [-6.53, -10.19, 8.35], [-2.18, -9.92, 9.3], [-6.53, -12.85, 9.73], [-7.98, -12.78, 10.68], [-2.18, -9.79, 11.04], [-6.53, -8.96, 11.48], [-7.98, -14.18, 11.7], [-2.18, -11.39, 11.7], [-6.53, -14.98, 12.19], [-7.98, -11.61, 13.42], [-6.53, -7.6, 13.9], [-6.53, -12.42, 13.92], [-2.18, -10.03, 14.12], [-6.53, -9.19, 14.57], [-6.53, -13.82, 14.95], [-7.98, -13.79, 15.89], [-6.53, -9.0, 16.3], [-2.18, -8.97, 17.25], [-7.98, -13.6, 17.62], [-6.53, -12.77, 18.07], [-2.18, -10.37, 18.27], [-7.98, -15.19, 18.29], [-6.53, -11.18, 18.77], [-2.18, -7.81, 20.0], [-6.53, -11.38, 20.47], [-6.53, -8.61, 20.5], [-7.98, -13.82, 20.68], [-6.53, -12.97, 21.12], [-6.53, -10.01, 21.52], [-2.17, -9.97, 22.46], [-6.53, -12.72, 22.82], [-7.99, -12.76, 23.74], [-2.17, -9.93, 24.2], [-6.53, -9.09, 24.66], [-7.98, -14.32, 24.51], [-2.24, -11.49, 24.86], [-6.53, -15.02, 25.11], [-6.58, -10.69, 48.54], [-3.6, -11.0, 48.73], [-3.66, -10.75, 45.87], [-6.5, -10.96, 45.77], [-6.53, -10.85, 42.75], [-3.63, -10.85, 42.75], [-3.63, -10.85, 39.77], [-6.53, -10.85, 39.77], [-6.53, -10.85, 36.8], [-3.63, -10.85, 36.8], [-3.63, -10.85, 33.82], [-6.53, -10.85, 33.82], [-6.54, -11.03, 30.58], [-3.62, -10.82, 30.95], [-3.62, -11.4, 26.3], [-6.53, -10.91, 27.89], [-3.68, -13.73, 48.54], [-6.5, -14.04, 48.73], [-6.56, -13.79, 45.87], [-3.6, -14.0, 45.77], [-3.63, -13.89, 42.75], [-6.53, -13.89, 42.75], [-6.53, -13.89, 39.77], [-3.63, -13.89, 39.77], [-3.63, -13.89, 36.8], [-6.53, -13.89, 36.8], [-6.53, -13.89, 33.82], [-3.63, -13.89, 33.82], [-3.73, -14.09, 30.91], [-6.5, -13.83, 30.89], [-6.56, -14.52, 27.53], [-3.59, -14.13, 27.52], [-6.58, -4.61, 48.54], [-3.6, -4.92, 48.73], [-3.66, -4.67, 45.87], [-6.5, -4.89, 45.77], [-6.53, -4.78, 42.75], [-3.63, -4.78, 42.75], [-3.63, -4.78, 39.77], [-6.53, -4.78, 39.77], [-6.53, -4.78, 36.8], [-3.63, -4.78, 36.8], [-3.63, -4.78, 33.82], [-6.53, -4.78, 33.82], [-6.54, -5.02, 30.58], [-3.63, -4.76, 30.96], [-3.63, -4.25, 26.29], [-6.52, -4.8, 27.94], [-3.68, -1.58, 48.54], [-0.69, -1.88, 48.73], [-0.76, -1.63, 45.87], [-3.6, -1.85, 45.77], [-3.63, -1.74, 42.75], [-0.72, -1.74, 42.75], [-0.72, -1.74, 39.77], [-3.63, -1.74, 39.77], [-3.63, -1.74, 36.8], [-0.72, -1.74, 36.8], [-0.72, -1.74, 33.82], [-3.63, -1.74, 33.82], [-3.66, -2.01, 30.86], [-0.73, -1.73, 30.87], [-0.76, -2.16, 28.08], [-3.62, -1.94, 28.04], [-3.68, -7.65, 48.54], [-6.5, -7.96, 48.73], [-6.56, -7.71, 45.87], [-3.6, -7.93, 45.77], [-3.63, -7.82, 42.75], [-6.53, -7.82, 42.75], [-6.53, -7.82, 39.77], [-3.63, -7.82, 39.77], [-3.63, -7.82, 36.8], [-6.53, -7.82, 36.8], [-6.53, -7.82, 33.82], [-3.63, -7.82, 33.82], [-3.67, -8.08, 30.97], [-6.51, -7.8, 30.68], [-6.78, -8.3, 27.75], [-3.62, -7.7, 27.88]], "relaxed_positions_A": [[-5.08, -0.23, 7.45], [-3.63, -3.8, 7.27], [-3.63, -1.03, 7.39], [-5.08, -6.21, 7.57], [-3.63, -5.27, 7.98], [-3.63, -2.59, 8.35], [-5.08, -2.32, 9.3], [-3.63, -5.25, 9.73], [-5.08, -5.19, 10.68], [-5.08, -2.2, 11.04], [-3.63, -1.36, 11.48], [-5.08, -6.58, 11.7], [-5.08, -3.79, 11.7], [-3.63, -7.38, 12.19], [-5.08, -4.01, 13.42], [-3.63, 0.0, 13.9], [-3.63, -4.82, 13.92], [-5.08, -2.43, 14.12], [-3.63, -1.59, 14.57], [-3.63, -6.22, 14.95], [-5.08, -6.19, 15.89], [-3.63, -1.41, 16.3], [-5.08, -1.38, 17.25], [-5.08, -6.0, 17.62], [-3.63, -5.17, 18.07], [-5.08, -2.78, 18.27], [-5.08, -7.6, 18.29], [-3.63, -3.58, 18.77], [-5.08, -0.22, 20.0], [-3.63, -3.8, 20.5], [-3.63, -1.02, 20.51], [-5.08, -6.23, 20.7], [-3.63, -5.41, 21.17], [-3.63, -2.42, 21.55], [-5.09, -2.39, 22.5], [-3.63, -5.35, 22.91], [-5.08, -5.25, 23.87], [-5.07, -2.33, 24.25], [-3.63, -1.48, 24.71], [-5.09, -6.68, 24.93], [-5.0, -3.9, 24.91], [-3.63, -7.49, 25.37], [-2.18, -0.23, 7.45], [-6.53, -3.8, 7.27], [-0.73, -1.03, 7.39], [-2.18, -6.21, 7.57], [-6.53, -5.27, 7.98], [-0.73, -2.59, 8.35], [-2.18, -2.32, 9.3], [-6.53, -5.25, 9.73], [-2.18, -5.19, 10.68], [-2.18, -2.2, 11.04], [-0.73, -1.36, 11.48], [-2.18, -6.58, 11.7], [-2.18, -3.79, 11.7], [-6.53, -7.38, 12.19], [-2.18, -4.01, 13.42], [-0.73, 0.0, 13.9], [-6.53, -4.82, 13.92], [-2.18, -2.43, 14.12], [-0.73, -1.59, 14.57], [-6.53, -6.22, 14.95], [-2.18, -6.19, 15.89], [-0.73, -1.41, 16.3], [-2.18, -1.38, 17.25], [-2.18, -6.0, 17.62], [-6.53, -5.17, 18.07], [-2.18, -2.78, 18.27], [-2.18, -7.6, 18.29], [-0.73, -3.58, 18.77], [-2.18, -0.22, 20.0], [-6.53, -3.8, 20.49], [-0.73, -1.02, 20.51], [-2.17, -6.23, 20.7], [-6.53, -5.4, 21.17], [-0.73, -2.42, 21.54], [-2.17, -2.39, 22.5], [-6.53, -5.28, 22.91], [-2.17, -5.24, 23.87], [-2.18, -2.33, 24.25], [-0.72, -1.5, 24.78], [-2.17, -6.68, 24.91], [-2.25, -3.9, 24.9], [-6.53, -7.51, 25.38], [-5.08, -7.83, 7.45], [-3.63, -11.4, 7.27], [-3.63, -8.63, 7.39], [-5.08, -13.8, 7.57], [-3.63, -12.86, 7.98], [-3.63, -10.19, 8.35], [-5.08, -9.92, 9.3], [-3.63, -12.85, 9.73], [-5.08, -12.78, 10.68], [-5.08, -9.79, 11.04], [-3.63, -8.96, 11.48], [-5.08, -14.18, 11.7], [-5.08, -11.39, 11.7], [-3.63, -14.98, 12.19], [-5.08, -11.61, 13.42], [-3.63, -7.6, 13.9], [-3.63, -12.42, 13.92], [-5.08, -10.03, 14.12], [-3.63, -9.19, 14.57], [-3.63, -13.82, 14.95], [-5.08, -13.79, 15.89], [-3.63, -9.0, 16.3], [-5.08, -8.97, 17.25], [-5.08, -13.6, 17.62], [-3.63, -12.77, 18.07], [-5.08, -10.37, 18.27], [-5.08, -15.19, 18.29], [-3.63, -11.18, 18.77], [-5.08, -7.81, 20.0], [-3.63, -11.38, 20.47], [-3.63, -8.62, 20.5], [-5.09, -13.82, 20.67], [-3.63, -12.98, 21.11], [-3.63, -10.02, 21.52], [-5.08, -9.97, 22.47], [-3.63, -12.77, 22.8], [-5.08, -12.76, 23.76], [-5.08, -9.92, 24.2], [-3.63, -9.08, 24.7], [-5.08, -14.31, 24.53], [-5.02, -11.48, 24.87], [-3.63, -15.01, 25.08], [-2.18, -7.83, 7.45], [-6.53, -11.4, 7.27], [-6.53, -8.63, 7.39], [-7.98, -13.8, 7.57], [-6.53, -12.86, 7.98], [-6.53, -10.19, 8.35], [-2.18, -9.92, 9.3], [-6.53, -12.85, 9.73], [-7.98, -12.78, 10.68], [-2.18, -9.79, 11.04], [-6.53, -8.96, 11.48], [-7.98, -14.18, 11.7], [-2.18, -11.39, 11.7], [-6.53, -14.98, 12.19], [-7.98, -11.61, 13.42], [-6.53, -7.6, 13.9], [-6.53, -12.42, 13.92], [-2.18, -10.03, 14.12], [-6.53, -9.19, 14.57], [-6.53, -13.82, 14.95], [-7.98, -13.79, 15.89], [-6.53, -9.0, 16.3], [-2.18, -8.97, 17.25], [-7.98, -13.6, 17.62], [-6.53, -12.77, 18.07], [-2.18, -10.37, 18.27], [-7.98, -15.19, 18.29], [-6.53, -11.18, 18.77], [-2.18, -7.81, 20.0], [-6.53, -11.38, 20.47], [-6.53, -8.62, 20.5], [-7.98, -13.82, 20.67], [-6.53, -12.97, 21.12], [-6.53, -10.01, 21.52], [-2.18, -9.97, 22.47], [-6.53, -12.72, 22.83], [-7.99, -12.76, 23.76], [-2.17, -9.92, 24.2], [-6.53, -9.08, 24.67], [-7.98, -14.31, 24.53], [-2.24, -11.48, 24.87], [-6.53, -15.01, 25.17], [-6.6, -10.63, 48.58], [-3.61, -10.93, 48.76], [-3.68, -10.69, 45.91], [-6.52, -10.9, 45.8], [-6.55, -10.79, 42.79], [-3.64, -10.79, 42.79], [-3.64, -10.79, 39.81], [-6.55, -10.79, 39.81], [-6.55, -10.79, 36.83], [-3.64, -10.79, 36.83], [-3.64, -10.79, 33.86], [-6.55, -10.79, 33.86], [-6.59, -11.02, 30.62], [-3.67, -10.84, 30.95], [-3.63, -11.39, 26.31], [-6.55, -10.94, 27.95], [-3.7, -13.67, 48.58], [-6.52, -13.97, 48.76], [-6.58, -13.72, 45.91], [-3.61, -13.94, 45.8], [-3.64, -13.83, 42.79], [-6.55, -13.83, 42.79], [-6.55, -13.83, 39.81], [-3.64, -13.83, 39.81], [-3.64, -13.83, 36.83], [-6.55, -13.83, 36.83], [-6.55, -13.83, 33.86], [-3.64, -13.83, 33.86], [-3.65, -14.06, 30.96], [-6.57, -13.8, 30.91], [-6.54, -14.52, 27.55], [-3.64, -14.14, 27.55], [-6.6, -4.55, 48.58], [-3.61, -4.86, 48.76], [-3.68, -4.61, 45.91], [-6.52, -4.82, 45.8], [-6.55, -4.71, 42.79], [-3.64, -4.71, 42.79], [-3.64, -4.71, 39.81], [-6.55, -4.71, 39.81], [-6.55, -4.71, 36.83], [-3.64, -4.71, 36.83], [-3.64, -4.71, 33.86], [-6.55, -4.71, 33.86], [-6.52, -4.98, 30.63], [-3.62, -4.75, 30.96], [-3.62, -4.25, 26.3], [-6.5, -4.81, 27.99], [-3.7, -1.51, 48.58], [-0.71, -1.82, 48.76], [-0.77, -1.57, 45.91], [-3.61, -1.78, 45.8], [-3.64, -1.67, 42.79], [-0.74, -1.67, 42.79], [-0.74, -1.67, 39.81], [-3.64, -1.67, 39.81], [-3.64, -1.67, 36.83], [-0.74, -1.67, 36.83], [-0.74, -1.67, 33.86], [-3.64, -1.67, 33.86], [-3.63, -2.04, 30.88], [-0.74, -1.7, 30.92], [-0.71, -2.18, 28.15], [-3.63, -1.94, 28.06], [-3.7, -7.59, 48.58], [-6.52, -7.9, 48.76], [-6.58, -7.65, 45.91], [-3.61, -7.86, 45.8], [-3.64, -7.75, 42.79], [-6.55, -7.75, 42.79], [-6.55, -7.75, 39.81], [-3.64, -7.75, 39.81], [-3.64, -7.75, 36.83], [-6.55, -7.75, 36.83], [-6.55, -7.75, 33.86], [-3.64, -7.75, 33.86], [-3.67, -8.1, 31.0], [-6.53, -7.78, 30.71], [-6.79, -8.33, 27.79], [-3.61, -7.73, 27.91]], "largest_force_eV_per_A": 0.035}, "notes_on_the_results": {"warnings": ["The slab of Si₃N₄ carries a field, by which its levels are put 0.32 eV higher at the interface than in its middle. The values are less sure for that.", "Alone, the slab of Si₃N₄ has states deep in its gap, as a face that isn't fully reconstructed does. Its bare levels, the dipole and the work may therefore be far from a real surface's, and so may the line-up where the crystals hardly bond.", "The joined cell has next to no gap in r²SCAN, so the offsets depend on how the states there are filled.", "The joined cell has rearranged, moving an atom of Ge in GeTe by 1.7 Å, and another search could end elsewhere."]}, "run_times": ["structure search with the learned potential PET-MAD and D3 (248 atoms): 808 s on 16 vCPUs (AMD EPYC).", "r²SCAN+rVV10 potentials and edges of a bulk crystal in our DFT code, 2 runs (2 to 14 atoms): 3 to 7 s each on 16 vCPUs (AMD EPYC).", "HSE06 band edges of a bulk crystal in our DFT code, 2 runs (2 to 14 atoms): 5 to 12 s each on 16 vCPUs (AMD EPYC).", "r²SCAN+rVV10 relaxation of a slab in our DFT code, 3 runs (80 to 248 atoms): 350 to 1,587 s each on 16 vCPUs (Intel Xeon).", "r²SCAN+rVV10 single point of a slab in our DFT code, 3 runs (80 to 248 atoms): 76 to 923 s each on 16 vCPUs (Intel Xeon)."]}